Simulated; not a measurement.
{"property": "segregation of a dopant, solute or vacancy to a planar fault", "host": "HfN", "host_structure": "rock-salt", "fault": "coherent twin boundary through the cations on (1 1 1)", "guest": "B on a site of N", "series": ["Guests on sites of N at the coherent twin boundary through the cations on (1 1 1) in rock-salt HfN"], "definition": "A segregation energy is that of the cell with the guest at a site, less that with it at the reference, 9.2 Å from the fault's middle. A negative one means that the fault binds the guest. The crystal is mirrored across the boundary.", "method": "r²SCAN, with plane waves and PAW, in a fixed periodic cell of 252 sites, in which the faults lie 18 Å apart and the guest 9.6 Å from its images. The learned potential PET-MAD, which knows no charge, relaxed 12 starts, with the guest or its neighbours pushed off each site. r²SCAN relaxed every atom, from each ideal site, keeping each start's symmetry. The plane waves faded out smoothly about a cutoff of 510 eV, with Gaussian smearing of 0.2 eV, and energies are taken to zero width. It was relaxed on 3×3×1 k-points, and its energy is on 8×8×2. The DFT code's search for lower electronic states ran on each final structure, on the coarser mesh, and included magnetic ones. PBEsol and RPBE repeated the main sites as single points on r²SCAN's structures, at 480 and 480 eV. The structures were scaled by 0.995 for PBEsol and 1.011 for RPBE, which brings the pure host to that functional's own volume. There is no spin–orbit coupling, and no vibration or temperature. Neighbours are listed out to 2.76 Å, or to 1.22 times the nearest one's distance if that is more.", "known_errors": "These segregation energies haven't been checked against measurements. Wider or longer cells, or denser k-meshes, moved the energies of ten substitutional solutes in nonmagnetic elemental metals by 0.005 eV (5%) on average, and at most by 0.02. Larger cells weren't tried in compounds. A search with three times the starts and no symmetry changed one of 13 cases drawn at random, none of them an interstitial, by over 0.01 eV. That was Ni in TiN, by 0.06, which can leave its site in several directions. A metal's expansion is an estimate, corrected by the finer mesh's stress and a guessed stiffness, and can differ by 0.05 Å from its relaxed structure's.", "doubts": ["Some of these results are doubtful; see the notes after them."], "segregation_energy_on_the_site_nearest_the_fault's_middle_eV": {"r2SCAN": 0.181, "PBEsol": 0.079, "RPBE": 0.124}, "agreement": "The methods agree on the sign. They span 0.102, or 80% of their mean size.", "lowest_site_near_the_fault": {"height_ang": -3.94, "segregation_energy_eV": {"r2SCAN": -0.023, "PBEsol": -0.055, "RPBE": -0.035}}, "sites": [{"height_ang": -1.39, "segregation_energy_eV": {"r2SCAN": 0.181, "PBEsol": 0.079, "RPBE": 0.124}, "r2SCAN": {"without_the_guest": {"neighbours_ang": "3 Hf at 2.235, 3 Hf at 2.313", "bader_charge_e": -1.96}, "neighbours_ang": "3 Hf at 2.233, 3 Hf at 2.319, 1 N at 2.760", "move_off_the_site_ang": 0.06, "bader_charge_e": -2.2, "segregation_on_the_coarser_mesh_eV": 0.236}}, {"height_ang": -3.94, "segregation_energy_eV": {"r2SCAN": -0.023, "PBEsol": -0.055, "RPBE": -0.035}, "r2SCAN": {"without_the_guest": {"neighbours_ang": "3 Hf at 2.255, 3 Hf at 2.279", "bader_charge_e": -2.02}, "neighbours_ang": "6 Hf at 2.255", "move_off_the_site_ang": 0.02, "bader_charge_e": -2.27, "segregation_on_the_coarser_mesh_eV": 0.024}}, {"height_ang": -6.58, "segregation_energy_eV": {"r2SCAN": -0.075}, "r2SCAN": {"without_the_guest": {"neighbours_ang": "6 Hf at 2.258", "bader_charge_e": -2.03}, "neighbours_ang": "6 Hf at 2.251", "move_off_the_site_ang": 0.01, "bader_charge_e": -2.27, "segregation_on_the_coarser_mesh_eV": -0.051}}, {"height_ang": -9.18, "role": "the reference", "stands_at_eV": 0.0, "r2SCAN": {"without_the_guest": {"neighbours_ang": "6 Hf at 2.265", "bader_charge_e": -2.02}, "neighbours_ang": "6 Hf at 2.253", "move_off_the_site_ang": 0.0, "bader_charge_e": -2.28}}], "change_in_the_fault's_energy_for_each_percent_of_those_sites_mJ_per_m2": {"about": "It's an estimate for dilute guests spread at random, with no segregation. One part sums the energies on the 4 atomic planes of N nearest the fault, and is uncertain by about 5.4, from the reference alone. The other is from the fault's own stress, as each per cent changes the lattice by +0.064%, taken as alike along all axes.", "r2SCAN": 9.7, "its_parts": {"from_the_sites": 5.7, "from_the_lattice": 4.0}}, "relaxation_volume_at_the_reference_from_the_cell's_pressure_r2SCAN_ang3": 4.5, "clean_fault_r2SCAN": {"energy_mJ_per_m2": -98.4, "expansion_along_the_normal_ang": 0.09, "volume_for_each_site_ang3": 11.64}, "perfect_crystal_r2SCAN": {"space_group": "Fm-3m (225)", "unstrained_cell_to_which_the_indices_refer": {"a_ang": 4.526, "b_ang": 4.526, "c_ang": 4.526, "alpha": 90.0, "beta": 90.0, "gamma": 90.0}, "bulk_modulus_at_fixed_shape_and_sites_GPa": 282}, "structures_r2SCAN": {"about": "The atoms are those nearest the guest, in Å from it, with z along the fault's normal.", "cell_ang": [[9.6, 0.0, 0.0], [-4.8, 8.314, 0.0], [0.0, 0.0, 36.737]], "at_a_height_of_-1.39_ang": ["B 0.000 0.000 0.000", "Hf 1.583 -0.914 -1.283", "Hf 0.000 1.828 -1.283", "Hf -1.583 -0.914 -1.283", "Hf 1.647 0.951 1.328", "Hf 0.000 -1.901 1.328", "Hf -1.647 0.951 1.328", "N 0.000 0.000 2.760", "N 1.617 0.934 -2.644", "N 1.613 2.806 -0.059", "N 0.000 -1.868 -2.644", "N -1.623 -2.800 -0.059", "N 3.236 -0.006 -0.059", "N 1.623 -2.800 -0.059", "N -1.617 0.934 -2.644", "N -3.236 -0.006 -0.059", "N -1.613 2.806 -0.059", "Hf 3.192 1.843 -1.312", "Hf 0.000 -3.686 -1.312", "Hf -3.192 1.843 -1.312", "Hf 3.209 -1.853 1.332", "Hf 0.000 3.706 1.332", "Hf -3.209 -1.853 1.332", "Hf 0.000 0.000 -3.940"], "at_the_reference": ["B 0.000 0.000 0.000", "Hf 1.591 0.919 1.304", "Hf 0.000 -1.837 1.304", "Hf 1.591 -0.919 -1.304", "Hf -1.591 0.919 1.304", "Hf 0.000 1.837 -1.304", "Hf -1.591 -0.919 -1.304", "N 1.614 0.932 -2.646", "N 1.614 -0.932 2.646", "N 0.000 -1.864 -2.646", "N 0.000 1.864 2.646", "N -1.614 0.932 -2.646", "N -1.614 -0.932 2.646", "N 1.619 2.805 0.000", "N -1.619 -2.805 0.000", "N 3.239 0.000 0.000", "N 1.619 -2.805 0.000", "N -3.239 0.000 0.000", "N -1.619 2.805 0.000", "Hf 0.000 0.000 3.901", "Hf 0.000 0.000 -3.901", "Hf 3.188 1.841 -1.311", "Hf 0.000 -3.681 -1.311", "Hf -3.188 1.841 -1.311", "Hf 3.188 -1.841 1.311", "Hf 0.000 3.681 1.311", "Hf -3.188 -1.841 1.311"]}, "notes_on_the_results": {"doubts": ["The two farthest sites differ by 0.075 eV, or 41% of the largest energy near the fault, so the reference is that uncertain."]}, "run_times": ["r²SCAN relaxation of the perfect crystal, in the DFT code (2 atoms): 21 s on 8 vCPUs (AMD EPYC).", "a search of a boundary's structures on the learned potential PET-MAD (28 atoms): 53 s on 16 vCPUs (AMD EPYC).", "r²SCAN relaxation of a fault, with single points of it and of the perfect crystal, in the DFT code (28 atoms): 845 s on 16 vCPUs (AMD EPYC).", "a search of a guest's sites and forms on the learned potential PET-MAD (252 atoms): 67 s on 16 vCPUs (AMD EPYC).", "r²SCAN runs of the wide cell without a guest, in the DFT code, 2 runs (252 atoms): 203 to 1,404 s each on 16 vCPUs (AMD EPYC).", "r²SCAN relaxation and single point of a guest at one site, in the DFT code, 4 runs (252 atoms): 1,723 to 7,135 s each on 32 vCPUs (AMD EPYC, Intel Xeon).", "PBEsol search for the perfect crystal's volume, in the DFT code (2 atoms): 9 s on 8 vCPUs (AMD EPYC).", "PBEsol single points on r²SCAN's structures, in the DFT code (252 atoms): 1,671 s on 16 vCPUs (AMD EPYC).", "PBEsol single points on r²SCAN's structures, in the DFT code, 2 runs (252 atoms): 71 to 74 s each on one H100.", "RPBE search for the perfect crystal's volume, in the DFT code (2 atoms): 13 s on 8 vCPUs (AMD EPYC).", "RPBE single points on r²SCAN's structures, in the DFT code (252 atoms): 2,103 s on 16 vCPUs (AMD EPYC 9755).", "RPBE single points on r²SCAN's structures, in the DFT code, 2 runs (252 atoms): 53 to 72 s each on one H100."]}